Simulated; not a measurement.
{"material": "amorphous Si₆₂Y₃₈ oxynitride with 5% N", "family": "silicate, aluminate and oxynitride glasses", "design": {"Al": 0, "Mg": 0, "Sr": 0, "La": 0, "Y": 38, "Sc": 0, "Ta": 0, "Ti": 0, "nitrogen": 5}, "nominal_atomic_percent": {"Si": 22.42, "Y": 13.74, "O": 60.65, "N": 3.19}, "method": "One small cell of this glass, which a learned potential quenched from the melt. r²SCAN in the DFT code relaxed the atoms without spin, in a cell whose volume the potential had set, and HSE06 was run on the result. A gap lies between a cell's highest filled and lowest empty levels at Γ, so tail and defect states count. The formation energy is from the elements' crystals and O₂ and N₂ molecules, with no correction. The quench is many orders of magnitude faster than any real melt's, and the glass has no hydrogen or pores, so a deposited film may be denser or lighter. This composition may crystallise, unmix or lose nitrogen when it is really melted.", "check_against_measurements": "None of these values has been checked against measurements.", "atoms_in_the_cell": {"N": 3, "O": 48, "Si": 18, "Y": 11}, "shows_crystalline_order": false, "formation_energy_ev_per_atom": -3.13, "r2scan_gap_ev": 3.965, "hse06_gap_ev": 4.935, "relaxation": {"converged": true, "steps": 10, "energy_change_ev": -0.145, "largest_force_left_ev_per_angstrom": 0.027}, "structure_from_the_learned_potential": {"cubic_cell_side_angstrom": 10.308, "positions_angstrom": {"N": [[2.34, 6.109, 9.015], [5.255, 7.271, 4.475], [0.343, 6.773, 0.71]], "O": [[5.066, 6.764, 9.879], [2.819, 10.118, 6.719], [1.437, 8.404, 2.702], [1.842, 2.107, 4.061], [1.725, 4.378, 0.675], [1.568, 7.534, 5.361], [10.261, 9.688, 9.335], [2.002, 1.896, 9.998], [3.837, 3.632, 9.336], [6.178, 6.414, 2.024], [2.714, 2.422, 6.871], [7.858, 4.153, 8.698], [4.467, 1.314, 5.1], [9.715, 2.476, 8.091], [7.583, 2.08, 1.88], [9.813, 5.989, 5.453], [9.841, 2.409, 5.42], [4.184, 5.131, 3.106], [9.347, 7.524, 2.923], [3.689, 8.575, 8.718], [4.204, 6.474, 7.345], [2.855, 9.699, 0.852], [7.372, 9.671, 1.459], [10.147, 0.219, 4.053], [1.045, 5.869, 3.309], [7.815, 7.908, 5.168], [3.622, 2.978, 1.604], [9.64, 8.111, 7.281], [5.727, 8.813, 6.624], [6.209, 9.823, 4.285], [7.635, 6.647, 10.037], [3.807, 7.545, 2.101], [6.474, 3.779, 4.384], [10.056, 2.626, 2.808], [2.071, 4.878, 5.375], [4.828, 1.106, 7.795], [6.096, 4.417, 0.379], [6.124, 1.093, 10.204], [9.12, 0.281, 6.899], [7.822, 9.157, 8.848], [7.493, 2.441, 6.576], [5.314, 3.79, 6.91], [7.464, 5.165, 6.189], [3.604, 9.717, 3.502], [5.446, 1.121, 2.511], [8.248, 4.514, 2.386], [9.387, 3.095, 0.349], [10.255, 4.982, 8.989]], "Si": [[4.892, 0.356, 3.866], [0.297, 1.737, 4.109], [1.139, 5.656, 10.049], [0.511, 7.103, 2.32], [6.63, 3.773, 5.981], [6.675, 0.783, 1.399], [3.766, 6.933, 8.875], [6.292, 8.428, 5.135], [2.92, 8.908, 2.219], [9.233, 9.447, 8.1], [4.801, 6.636, 3.004], [9.297, 3.633, 9.159], [9.045, 1.924, 6.714], [8.858, 3.133, 1.877], [6.286, 6.022, 0.38], [2.815, 3.164, 0.194], [3.685, 1.202, 6.576], [1.044, 6.038, 5.005]], "Y": [[8.799, 8.323, 0.569], [3.162, 4.445, 7.303], [5.689, 9.625, 8.673], [2.107, 10.257, 9.238], [5.882, 2.96, 8.905], [3.571, 8.14, 6.087], [9.874, 8.7, 5.014], [7.915, 5.885, 4.081], [8.584, 6.178, 7.697], [5.67, 3.554, 2.388], [2.287, 3.931, 3.126]]}}, "structure_relaxed_by_dft": {"cubic_cell_side_angstrom": 10.308, "positions_angstrom": {"N": [[2.324, 6.154, 8.958], [5.239, 7.22, 4.559], [0.365, 6.809, 0.697]], "O": [[4.989, 6.682, 10.03], [2.832, 10.102, 6.789], [1.392, 8.444, 2.696], [1.841, 2.082, 4.046], [1.713, 4.369, 0.603], [1.571, 7.545, 5.33], [10.268, 9.68, 9.332], [2.038, 1.865, 9.948], [3.836, 3.662, 9.304], [6.128, 6.307, 2.143], [2.755, 2.419, 6.827], [7.844, 4.272, 8.645], [4.492, 1.219, 5.116], [9.723, 2.582, 8.066], [7.605, 2.087, 1.917], [9.797, 6.003, 5.448], [9.853, 2.434, 5.404], [4.14, 5.051, 3.214], [9.332, 7.547, 2.905], [3.772, 8.548, 8.71], [4.324, 6.417, 7.431], [2.931, 9.602, 0.853], [7.369, 9.686, 1.453], [10.084, 0.256, 4.012], [1.013, 5.883, 3.298], [7.813, 7.899, 5.209], [3.588, 2.981, 1.578], [9.723, 8.177, 7.215], [5.713, 8.861, 6.606], [6.215, 9.751, 4.213], [7.589, 6.688, 10.194], [3.717, 7.437, 2.216], [6.51, 3.767, 4.363], [10.105, 2.683, 2.776], [2.028, 4.876, 5.374], [4.846, 1.111, 7.812], [6.117, 4.38, 0.423], [6.153, 1.136, 10.22], [9.117, 0.344, 6.939], [7.857, 9.094, 8.803], [7.504, 2.478, 6.58], [5.319, 3.783, 6.882], [7.438, 5.194, 6.141], [3.611, 9.694, 3.487], [5.439, 1.118, 2.509], [8.294, 4.547, 2.379], [9.337, 3.13, 0.312], [10.245, 5.043, 8.966]], "Si": [[4.9, 0.308, 3.849], [0.287, 1.756, 4.087], [1.147, 5.693, 10.022], [0.499, 7.116, 2.309], [6.635, 3.782, 5.964], [6.696, 0.804, 1.412], [3.805, 6.901, 8.917], [6.283, 8.412, 5.145], [2.919, 8.859, 2.244], [9.264, 9.462, 8.079], [4.744, 6.561, 3.111], [9.265, 3.718, 9.137], [9.058, 1.978, 6.712], [8.856, 3.159, 1.86], [6.26, 5.995, 0.477], [2.817, 3.152, 0.15], [3.694, 1.175, 6.59], [1.041, 6.054, 4.989]], "Y": [[8.796, 8.348, 0.56], [3.166, 4.438, 7.26], [5.725, 9.653, 8.66], [2.131, 10.197, 9.265], [5.874, 2.987, 8.895], [3.572, 8.084, 6.214], [9.88, 8.718, 4.948], [7.864, 5.886, 4.03], [8.649, 6.215, 7.532], [5.613, 3.536, 2.401], [2.198, 3.909, 3.069]]}}, "run_times": ["a learned potential's quench at 7 K/ps in LAMMPS, 4 melts to a run, 4 runs (401 atoms): 4,092 to 4,122 s each on 4 vCPUs (AMD EPYC).", "a learned potential's quench of 6 small cells in LAMMPS (80 atoms): 240 s on 4 vCPUs (AMD EPYC).", "r²SCAN relaxation, 6 runs (78 to 80 atoms): 22 to 89 s each on 16 vCPUs (AMD EPYC, Intel Xeon).", "r²SCAN single point, 6 runs (78 to 80 atoms): 8 to 14 s each on 16 vCPUs (AMD EPYC).", "HSE06 single point, 6 runs (78 to 80 atoms): 36 to 110 s each on 16 vCPUs (AMD EPYC, Intel Xeon)."]}